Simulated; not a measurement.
{"reaction": "NbH3Cp2 + Si2H6 → NbH2(SiH3)Cp2 + SiH4", "what": "Silylation in the gas: H on Nb changes places with SiH3 on the Si of Si2H6.", "abbreviations": {"Cp": "cyclopentadienyl, C5H5"}, "about": "One reaction of two uncharged molecules in the gas. The first is a precursor for atomic layer or chemical vapour deposition, a fragment of one or the product of its earlier exchanges, and the other a co-reactant, etchant, by-product or radical that it may meet. Such reactions run where doses overlap, and are only analogues of those on a surface. The reaction was listed by rule, so the same pair may react faster in another way, and its molecules may never have been made. Each is taken as a monomer, though some, such as BH3 and many of Al's, dimerise. Formulas show which atoms are joined, and no multiple bonds.", "method": {"program": "PySCF 2.15.1, in Gaussian basis sets with density fitting. Elements beyond Kr have scalar-relativistic core potentials, and lighter ones no relativity.", "search": "The learned potential OrbMol-v2 searched each molecule's shapes, conformers and spins. It sought the path from random guesses with the bonds half made, and by drawing the free molecules together, and followed each saddle down on both sides. Isomers of one complex are taken to interconvert freely.", "structures": "The lowest few forms of each molecule and the lowest path's saddles were relaxed in ωB97X-D3(BJ), in def2-TZVP with def2-SVP on C and H. So were that path's intermediates, and the reactants' complex and the deepest one where the potential binds them by over 34 kJ/mol, in one whole spin. That functional also gave the harmonic vibrations (by finite differences), the dipoles, the Mayer bond orders and the Hirshfeld charges, whose free atoms are spherical, spin-restricted Hartree–Fock ones.", "energies": "Single points on those structures in def2-TZVPD, with no counterpoise correction. ωB97M-V is the main method, and each molecule has the spin that is lowest in it. Open shells are unrestricted, and so is a singlet saddle, pair's complex or molecule with a partly filled d shell, where ωB97X-D3(BJ) finds that lower. Those states were tested for stability only in that functional, from which the others start. The d⁰ molecules of Cr, Ru and Os were tested too, unless a doubt says otherwise, but are taken as open shells only where all four functionals prefer that by 8 kJ/mol or more, since exact exchange favours it. Other singlet molecules are restricted and untested. r²SCAN has no exact exchange, and usually puts barriers too low. Spin–orbit coupling is left out, but for the levels of free O, OH and halogen atoms, which are from separate first-order PBE0 runs in our DFT code.", "thermal_terms": "Ideal gases at 1 bar, of rigid rotors with unscaled harmonic vibrations, each in one conformer. The entropy of modes under about 100 cm⁻¹ is damped by Grimme's formula. All the methods share these terms.", "rates": "Transition-state theory from the free reactants over each saddle, with Eckart's tunnelling. That is in series with their meeting, as hard spheres 5 Å across, and with the products' parting, by detailed balance with such a meeting (or for a single product, with its falling apart at kT/h). They're forward rates, in the limit of high pressure, with any complex in a steady state. An error of 10 kJ/mol changes one eightfold at 300 °C. The shared entropies' error can be tenfold too, and isn't in the spread."}, "known_errors": ["Against measurements on small molecules, ωB97M-V missed three of our five marks. Its reaction enthalpies are off by 7 kJ/mol on average (8%) in 27 cases with no transition metal, which passed, and by 20 (24%) in 14 with one, which missed. Its 16 rates of abstraction are off threefold on average, which passed. Its 12 other rates are off twentyfold, and their changes between like cases by 106%, which missed. The worst are its only two of transition metals: Ti(NMe2)4 with NH3 is ten million times too slow, for no known reason, and Fe(CO)4 with H2, which changes spin, 20,000 times too fast. Its 20 activation energies are off by 7 kJ/mol (42%), which missed. In that order CCSD(T), which lacks that Ti case, is off by 6%, 16%, elevenfold, eightfold and 21%. Four more cases have no calculated rate. Nearly all the rates are of silanes and germanes, and none is of Mo, W, Ru, Rh or Ir, nor of an exchange between centres, a silylation, an addition to an oxo or a transfer of O.", "In 47 random cases with a rate, most of them small, a separate search from other random starts gave one over ten times higher in 1 (2%), by 300,000 times, and over ten times lower in 2.", "DFT refines only the potential's lowest saddle for a stage, unless that fails. "], "molecules": {"NbH3Cp2": {"spin": "singlet", "reacting_bonds": ["Nb–H 1.74 Å, order 0.85"], "charges_e": ["Nb +0.41"], "dipole_D": 2.47, "symmetry_number": 2}, "Si2H6": {"spin": "singlet", "reacting_bonds": ["Si–Si 2.33 Å, order 0.95"], "charges_e": ["Si +0.20"], "dipole_D": 0.0, "symmetry_number": 6}, "NbH2(SiH3)Cp2": {"spin": "singlet", "reacting_bonds": ["Nb–Si 2.55 Å, order 0.87"], "charges_e": ["Nb +0.39"], "dipole_D": 3.93, "symmetry_number": 1}, "SiH4": {"spin": "singlet", "reacting_bonds": ["Si–H 1.48 Å, order 0.96"], "charges_e": ["Si +0.29"], "dipole_D": 0.0, "symmetry_number": 12}}, "reaction_enthalpy_at_298_K_kJ_mol": {"ωB97M-V": -49.6, "PW6B95-D3(BJ)": -52.4, "PBE0-D3(BJ)": -44.9, "r²SCAN-D4": -38.0, "range": "14.4 kJ/mol, 31% of their mean size", "signs": "agree"}, "of_which_zero_point_kJ_mol": 2.8, "reaction_entropy_at_298_K_J_mol_K": -27.4, "ωB97M-V_reaction_free_energy_at_1_bar_kJ_mol": {"100 °C": -39.3, "200 °C": -36.5, "300 °C": -33.5, "400 °C": -30.6}, "paths": [{"whole_spin": "singlet", "tries": 208, "path": "The lowest found. A lower one may exist.", "stages": [{"imaginary_mode_cm-1": "242i", "enthalpy_over_the_free_reactants_at_298_K_kJ_mol": {"ωB97M-V": 193.2, "PW6B95-D3(BJ)": 163.3, "PBE0-D3(BJ)": 173.6, "r²SCAN-D4": 179.2, "range": "29.9 kJ/mol, 17% of their mean size", "signs": "agree"}, "of_which_zero_point_kJ_mol": 10.7, "entropy_at_298_K_J_mol_K": -169.0, "parting": ["Nb–H 1.75 Å, order 0.65", "Si–Si 2.43 Å, order 0.73"], "forming": ["Nb–Si 3.05 Å, order 0.38", "Si–H 1.83 Å, order 0.26"], "other_bonds_between_the_two": ["Nb–Si 2.96 Å, order 0.42"], "charge_on_the_first_reactants_atoms_e": 0.2, "structure_Å": "Nb 0.00 0.00 0.00; C 1.58 0.22 1.78; H 2.65 0.17 1.62; C 0.78 1.39 1.82; H 1.13 2.41 1.64; C -0.55 1.02 2.11; H -1.40 1.69 2.21; C -0.57 -0.39 2.30; H -1.46 -0.98 2.55; C 0.74 -0.88 2.12; H 1.05 -1.92 2.20; C 0.27 -1.85 -1.65; H 1.06 -1.76 -2.40; C -1.06 -1.40 -1.77; H -1.48 -0.90 -2.64; C -1.75 -1.73 -0.58; H -2.80 -1.50 -0.37; C -0.89 -2.53 0.21; H -1.13 -2.96 1.19; C 0.37 -2.56 -0.41; H 1.27 -3.04 -0.03; H 0.55 1.59 -0.35; H 1.61 0.10 -0.56; H -1.23 1.24 -0.12; Si 0.59 1.23 -2.72; H 2.02 0.95 -2.47; H 0.55 2.68 -3.09; H 0.25 0.42 -3.93; Si -1.66 1.59 -1.86; H -1.73 2.99 -1.37; H -2.90 0.86 -1.50; H -1.86 1.71 -3.36"}]}], "rates": {"°C": [100, 200, 300, 400], "log10_rate_constant_cm3_per_molecule_and_s": {"ωB97M-V": [-42.3, -36.5, -32.6, -29.9], "PW6B95-D3(BJ)": [-38.1, -33.2, -29.9, -27.6], "PBE0-D3(BJ)": [-39.6, -34.3, -30.8, -28.4], "r²SCAN-D4": [-40.4, -34.9, -31.4, -28.8], "range": [4.2, 3.3, 2.7, 2.3]}, "ωB97M-V_log10_chance_per_collision": [-32.8, -27.0, -23.2, -20.5], "ωB97M-V_limited_at_300_°C_by": "a saddle", "ωB97M-V_tunnelling_factor_at_the_highest_saddle": [1.0, 1.0, 1.0, 1.0]}, "run_times": ["search over shapes, conformers and spins, with the learned potential OrbMol-v2, 3 runs (5 to 24 atoms): 13 to 170 s each on 4 vCPUs (AMD EPYC, Intel Xeon).", "ωB97X-D3(BJ) relaxations and vibrations, and single points in four functionals, in PySCF, 3 runs (24 to 27 atoms): 2,038 to 4,774 s each on 8 vCPUs (AMD EPYC).", "ωB97X-D3(BJ) relaxations and vibrations, and single points in four functionals, in PySCF, 2 runs (5 to 8 atoms): 24 to 60 s each on 4 vCPUs (AMD EPYC).", "search over shapes, conformers and spins, with the learned potential OrbMol-v2 (27 atoms): 236 s on 16 vCPUs (AMD EPYC).", "search for a reaction's path, with the learned potential OrbMol-v2, 2 runs (32 atoms): 2,025 to 2,535 s each on 16 vCPUs (AMD EPYC).", "ωB97X-D3(BJ) saddle search and vibrations, and single points in four functionals, in PySCF (32 atoms): 6,980 s on 16 vCPUs (Intel Xeon)."]}